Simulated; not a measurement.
{"series": "Local modes of N_P–H_i(0) across hosts", "what_changes": "the host", "about": "These values are gathered from the members' own records, and the series may have further members that aren't given here. A pair of members is compared in the methods that have both. The methods disagree on it if two put it in opposite orders, each by more than any stated margin, and it's otherwise too close to tell if one is within that margin. Signs are counted likewise. A percentage is null where the mean size is within the margin. Agreement between methods doesn't show that they're right.", "quantities": [{"quantity": "the harmonic wavenumber of the highest local vibrational mode of the defect's light atoms and their neighbours, in cm⁻¹", "methods_and_checks": ["Plane-wave PAW DFT in VASP, by finite displacements, in cells of 64 to 224 sites. Each method relaxes the defect itself, on one fixed lattice. A mode counts as local only outside the host's phonon bands, so a defect with none may still vibrate faster than one whose mode lies in a gap between them. Another method's value is for the mode that is highest in r²SCAN, though it may not be that method's own highest. It's r²SCAN's value times their ratio, which may be from a smaller cell or fewer k-points. A small v is a vacancy. For modes of H, r²SCAN passed a check against 43 measured lines, mostly stretches, in Si, Ge, III–V and II–VI compounds and oxides. Taking the anharmonic fundamental where one is given, it was 3.3% off on average and 12% at worst, and its changes between defects in one host were 15% off, with the right sign in all 61 that were over 3%. Ten of those stretches have only a harmonic value, which was 5% too high on average. With the same anharmonic shifts, HSE06 was about 4% off (mostly too high), PBEsol 6% (mostly too low) and RPBE 3%."], "members": [{"member": "zinc-blende GaP", "note": "In r²SCAN it lies 614% above the host's phonon bands. The light atom with the largest share is H (93%), which is nearest to N at 1.05 Å.", "r²SCAN": 2841.0, "HSE06": 2970.0, "PBEsol": 2789.0, "RPBE": 2823.0}, {"member": "zinc-blende InP", "note": "In r²SCAN it lies 795% above the host's phonon bands. The light atom with the largest share is H (93%), which is nearest to N at 1.04 Å.", "r²SCAN": 3053.0, "HSE06": 3180.0, "PBEsol": 3001.0, "RPBE": 3038.0}], "agreement": {"margin": 10.0, "all methods": {"on_each_member's_sign": {"agree": 2, "disagree": 0}, "on_each_pair's_order": {"agree": 1, "disagree": 0}}, "HSE06 against r²SCAN": {"on_each_member's_sign": {"agree": 2, "disagree": 0}, "on_each_pair's_order": {"agree": 1, "disagree": 0}, "mean_difference": 128.0, "mean_absolute_difference_as_percent_of_the_mean_size": 4.3, "mean_absolute_difference_in_changes_between_members_as_percent_of_their_mean_size": 0.9}, "PBEsol against r²SCAN": {"on_each_member's_sign": {"agree": 2, "disagree": 0}, "on_each_pair's_order": {"agree": 1, "disagree": 0}, "mean_difference": -52.0, "mean_absolute_difference_as_percent_of_the_mean_size": 1.8, "mean_absolute_difference_in_changes_between_members_as_percent_of_their_mean_size": 0.0}, "RPBE against r²SCAN": {"on_each_member's_sign": {"agree": 2, "disagree": 0}, "on_each_pair's_order": {"agree": 1, "disagree": 0}, "mean_difference": -16.5, "mean_absolute_difference_as_percent_of_the_mean_size": 0.6, "mean_absolute_difference_in_changes_between_members_as_percent_of_their_mean_size": 1.4}}}]}